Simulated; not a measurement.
{"material": "I4/mcm KInTe₂(211) on P6₃cm GdInO₃(10-10)", "family": "junctions of semiconductors and insulators", "design": {"substrate": "GdInO3", "film": "KInTe2", "fit": 1}, "method": "One abrupt interface between two stoichiometric slabs in vacuum, at 0 K, with the film strained to the substrate. Indices are on the axes of each space group's standard setting. Each crystal was relaxed beforehand in r²SCAN+rVV10 in VASP. The learned potential PET-MAD ranked its faces and endings, and with D3 chose the arrangement, and but for magnetic metals and some other magnets set the film's thinning and inner displacements and each slab's far face, which DFT holds as they are. r²SCAN+rVV10 in our DFT code (PAW, 480 eV, dipole correction) relaxed up to 6 Å on each side of the interface, and the same atoms of each slab alone, for up to three pairs of endings. The values are those of the pair with the highest work of separation less the cost of its two cuts, which is the potential's less what the bare slabs gain in DFT. Band edges are those of the unstrained bulk crystals in HSE06, plus any spin–orbit shift from r²SCAN in VASP, lined up by the atoms' potentials in each slab's middle, and followed to the interface along any field there.", "check_against_measurements": {"summary": "The valence offsets were compared with published measurements on 103 pairs, whatever face was measured, and the conduction offsets on 40, many of them derived from measured gaps. They were 0.91 and 0.93 eV off (root mean square). Half of the valence offsets were within 0.38 eV, but 19 missed by over 1 eV, and the worst by 3.9 eV. Sorted afterwards, those with a face that is said to be made neutral by a partly filled plane, or with a warning of a field, did no better than predicting no change, and those with a gap of over 6 eV were about 1.2 eV off. The work and the dipole are unchecked. About a fifth of the library was added after this comparison: most of its magnets, ordered alloys and semimetals, every crystal of over 24 atoms, and those with Pr, Nd or a noble gas.", "properties": {"valence offset": {"bar": "missed, with a mean error in a change of 0.92 eV, against a bar of 0.35 and 1.76 for predicting no change", "least_change_taken_as_resolved": "0.95 eV"}, "conduction offset": {"bar": "missed, with a mean error in a change of 0.70 eV, against a bar of 0.35 and 1.42 for predicting no change", "least_change_taken_as_resolved": "0.95 eV"}}}, "known_limit": "Where our DFT code holds a lanthanide's 4f shell in the core, it uses pslibrary's PAW files with an added f projector. That projector was set by agreement with VASP, so a repeat in VASP isn't wholly independent.", "warnings": ["The 4f electrons of Gd are held in the core, as for a trivalent atom, by pslibrary's PAW files with an added f projector that was set by agreement with VASP.", "Only those faces of GdInO₃ that have small cells were tried, so it may have one of lower energy.", "Nothing tests how far the two crystals would react in time, or whether this interface could be grown. Other faces, endings or oxygen contents can give very different values."], "caution": "Some of these results are doubtful; see the notes after them.", "substrate": {"formula": "GdInO3", "space_group": "P6_3cm", "lattice_lengths_A": [6.323, 6.323, 12.297], "face": "(10-10)", "cells_in_the_ending": 1, "outer_planes_before_relaxing": "Gd₂In₂O₄, O₂ at 0.3 Å, Gd₂In₂O₄ at 1.9 Å, O₂ at 2.1 Å", "on_the_relaxed_bare_face": "each element's outermost atom lies at a depth of 0.0 Å for O, 0.2 Å for In and 0.3 Å for Gd", "hse06_gap_eV": 3.54, "r2scan_rvv10_gap_without_spin_orbit_coupling_eV": 2.57, "spin_orbit_coupling_included": true, "bare_ionisation_energy_eV": 6.37, "bare_electron_affinity_eV": 2.83}, "film": {"formula": "KInTe2", "space_group": "I4/mcm", "lattice_lengths_A": [8.621, 8.621, 7.336], "face": "(211)", "cells_in_the_ending": 1, "outer_planes_before_relaxing": "KInTe, Te₂ at 0.9 Å, KInTe at 1.6 Å", "on_the_relaxed_bare_face": "each element's outermost atom lies at a depth of 0.0 Å for K, 0.2 Å for Te and 0.6 Å for In", "note": "The lattice lengths are the unstrained crystal's, and the bare levels the strained film's.", "hse06_gap_eV": 1.61, "r2scan_rvv10_gap_without_spin_orbit_coupling_eV": 1.31, "spin_orbit_coupling_included": true, "bare_ionisation_energy_eV": 4.93, "bare_electron_affinity_eV": 3.32}, "fit": "2 cells of KInTe₂(211) on 2 of GdInO₃(10-10), with [11-3] along [1-210], in 155.5 Å² and 352 atoms; the film is strained by +0.6% and −3.2% in the plane and +1.0% along its normal", "values": {"valence_offset_eV": 1.78, "conduction_offset_eV": -0.15, "work_of_separation_J_per_m2": 0.68, "shortest_distance_across_A": 2.13, "interface_dipole_eV": 0.33, "alignment": "straddling (type I), with the lower conduction edge in KInTe₂ and the higher valence edge in KInTe₂"}, "standard_errors": {"work_of_separation_J_per_m2": 0.01, "valence_offset_eV": 0.04, "conduction_offset_eV": 0.04, "interface_dipole_eV": 0.03}, "definitions": {"valence_offset_eV": "The film's valence edge less the substrate's.", "conduction_offset_eV": "The film's conduction edge less the substrate's.", "work_of_separation_J_per_m2": "The energy to part the interface into two relaxed slabs, with the film still strained.", "shortest_distance_across_A": "The shortest distance between an atom of the substrate and one of the film.", "interface_dipole_eV": "How far joining raises the film's levels against the substrate's, from where a common vacuum level puts them.", "standard_errors": "Rough allowances for tied endings, a field in a slab, charge in r²SCAN's bands or a semimetal's gap on the k-mesh. They aren't statistical, and leave out the method's own error."}, "search": ["the learned potential PET-MAD, with D3's dispersion, relaxed 48 placings of 3 pairs of endings, and has a work of separation of 0.72 J/m² for this one", "GdInO₃ ends, before relaxing and in one cell of its face, in Gd₂In₂O₄, O₂ at 0.3 Å, Gd₂In₂O₄ at 1.9 Å, O₂ at 2.1 Å", "KInTe₂ ends, before relaxing and in one cell of its face, in KInTe, Te₂ at 0.9 Å, KInTe at 1.6 Å", "the potential has no spin, and was given Y in place of Gd"], "other_endings": ["in the same DFT with GdInO₃ ending in Gd₂In₂O₄, O₂ at 0.3 Å, Gd₂In₂O₆ at 2.0 Å, which ranks 0.02 J/m² behind: valence offset +1.86 eV, conduction offset −0.07 eV, dipole +0.39 eV and work of separation 0.66 J/m², with a bare ionisation energy of 6.39 eV for GdInO₃ and In–O nearest across (its joined cell's furthest atom, of In, moved 1.34 Å; less sure, for a rearranged joined cell)", "in the same DFT with GdInO₃ ending in Gd₂In₂O₆, Gd₂In₂O₄ at 1.8 Å, O₂ at 2.0 Å, which ranks 0.03 J/m² behind: valence offset +1.83 eV, conduction offset −0.10 eV, dipole +0.39 eV and work of separation 0.65 J/m², with a bare ionisation energy of 6.37 eV for GdInO₃ and In–O nearest across (its joined cell's furthest atom, of In, moved 1.36 Å; less sure, for a rearranged joined cell)", "another pair of endings ties with the first, in this ranking or in the potential's alone, so its values could have come first"], "bonding": "shortest distance across 2.13 Å (In–O, the film's atom first); contacts within 1.17 times their covalent radii and 0.7 Å of both atoms' shortest: In–O 1.9 per nm² at 2.13–2.18 Å, K–O 3.2 per nm² at 2.69–3.14 Å, Te–In 1.3 per nm² at 2.96–2.98 Å, Te–Gd 2.6 per nm² at 3.07–3.48 Å, K–Gd 1.3 per nm² at 3.17–3.30 Å", "structure": {"cell_A": [[-12.647, 0.0, 0.0], [-6.323, -12.297, 0.0], [0.0, 0.0, 57.6]], "symbols": "Gd Gd In In O O O O O O O O Gd Gd O O In In O O O O In In Gd Gd O O O O Gd Gd In In O O O O O O O O Gd Gd O O In In O O O O In In Gd Gd O O O O Gd Gd In In O O O O O O O O Gd Gd O O In In O O O O In In Gd Gd O O O O Gd Gd In In O O O O O O O O Gd Gd O O In In O O O O In In Gd Gd O O O O Gd Gd In In O O O O O O O O Gd Gd O O In In O O O O In In Gd Gd O O O O Gd Gd In In O O O O O O O O Gd Gd O O In In O O O O In In Gd Gd O O O O Gd Gd In In O O O O O O O O Gd Gd O O In In O O O O In In Gd Gd O O O O Gd Gd In In O O O O O O O O Gd Gd O O In In O O O O In In Gd Gd O O O O K In Te Te Te Te K In K In Te Te Te Te K In K In Te Te Te Te K In K In Te Te Te Te K In K In Te Te Te Te K In K In Te Te Te Te K In K In Te Te Te Te K In K In Te Te Te Te K In K In Te Te Te Te K In K In Te Te Te Te K In K In Te Te Te Te K In K In Te Te Te Te K In K In Te Te Te Te K In K In Te Te Te Te K In", "substrate_atoms": 240, "positions_from_the_learned_potential_A": [[-6.36, -12.17, 6.93], [-6.29, -6.02, 6.93], [-8.15, -3.26, 6.83], [-10.82, -9.41, 6.83], [-6.11, -3.76, 6.68], [-6.54, -9.91, 6.68], [-8.09, -1.24, 6.67], [-10.88, -7.39, 6.67], [-8.47, -5.27, 6.82], [-10.5, -11.42, 6.82], [-11.67, -1.16, 8.37], [-7.3, -7.31, 8.37], [-9.49, -0.41, 8.44], [-9.48, -6.56, 8.44], [-9.45, -2.9, 8.51], [-9.52, -9.04, 8.51], [-11.51, -3.28, 8.47], [-7.46, -9.43, 8.47], [-11.47, -5.4, 8.71], [-7.5, -11.55, 8.71], [-10.63, -11.53, 10.16], [-8.34, -5.38, 10.16], [-10.56, -9.45, 10.32], [-8.41, -3.3, 10.32], [-12.65, -6.59, 10.36], [-12.65, -0.45, 10.36], [-12.67, -9.11, 10.28], [-12.62, -2.96, 10.28], [-10.46, -7.35, 10.47], [-8.51, -1.2, 10.47], [-9.49, -12.27, 12.11], [-9.49, -6.13, 12.11], [-11.59, -3.31, 12.11], [-7.38, -9.46, 12.11], [-9.49, -3.69, 12.11], [-9.49, -9.84, 12.11], [-11.42, -1.22, 12.11], [-7.55, -7.36, 12.11], [-11.78, -5.39, 12.11], [-7.19, -11.54, 12.11], [-8.52, -1.22, 13.79], [-10.45, -7.36, 13.79], [-6.32, -0.43, 13.94], [-6.32, -6.58, 13.94], [-6.32, -2.97, 13.94], [-6.32, -9.12, 13.94], [-8.43, -3.31, 13.94], [-10.54, -9.46, 13.94], [-8.34, -5.39, 14.1], [-10.63, -11.54, 14.1], [-7.47, -11.54, 15.61], [-11.5, -5.39, 15.61], [-7.38, -9.46, 15.76], [-11.59, -3.31, 15.76], [-9.49, -6.58, 15.76], [-9.49, -0.43, 15.76], [-9.49, -9.12, 15.76], [-9.49, -2.97, 15.76], [-7.29, -7.36, 15.92], [-11.68, -1.22, 15.92], [-6.32, -12.27, 17.59], [-6.32, -6.13, 17.59], [-8.43, -3.31, 17.59], [-10.54, -9.46, 17.59], [-6.32, -3.69, 17.59], [-6.32, -9.84, 17.59], [-8.25, -1.22, 17.59], [-10.72, -7.36, 17.59], [-8.61, -5.39, 17.59], [-10.36, -11.54, 17.59], [-11.68, -1.22, 19.26], [-7.29, -7.36, 19.26], [-9.49, -0.43, 19.42], [-9.49, -6.58, 19.42], [-9.49, -2.97, 19.42], [-9.49, -9.12, 19.42], [-11.59, -3.31, 19.42], [-7.38, -9.46, 19.42], [-11.5, -5.39, 19.57], [-7.47, -11.54, 19.57], [-10.63, -11.54, 21.08], [-8.34, -5.39, 21.08], [-10.54, -9.46, 21.24], [-8.43, -3.31, 21.24], [-12.65, -6.58, 21.24], [-12.65, -0.43, 21.24], [-12.65, -9.12, 21.24], [-12.65, -2.97, 21.24], [-10.45, -7.36, 21.39], [-8.52, -1.22, 21.39], [-9.49, -12.27, 23.02], [-9.48, -6.09, 22.97], [-11.61, -3.32, 23.07], [-7.4, -9.45, 23.06], [-9.52, -3.66, 23.03], [-9.5, -9.87, 23.08], [-11.45, -1.22, 23.05], [-7.54, -7.35, 23.03], [-11.79, -5.39, 23.04], [-7.23, -11.56, 23.06], [-8.5, -1.16, 24.6], [-10.4, -7.35, 24.59], [-6.33, -0.42, 24.85], [-6.27, -6.55, 24.81], [-6.38, -2.94, 24.79], [-6.39, -9.17, 24.9], [-8.48, -3.26, 24.87], [-10.52, -9.45, 24.93], [-8.29, -5.33, 24.89], [-10.58, -11.56, 25.1], [-7.48, -11.39, 26.59], [-11.23, -5.37, 26.32], [-7.56, -9.27, 26.8], [-11.5, -3.36, 26.8], [-9.33, -6.52, 26.37], [-9.58, -0.41, 26.39], [-9.64, -8.85, 26.72], [-9.48, -2.7, 26.63], [-7.27, -7.24, 26.65], [-11.76, -1.15, 26.85], [-12.68, -12.17, 6.93], [-12.61, -6.02, 6.93], [-1.83, -3.26, 6.83], [-17.14, -9.41, 6.83], [-12.43, -3.76, 6.68], [-12.86, -9.91, 6.68], [-1.76, -1.24, 6.67], [-4.56, -7.39, 6.67], [-14.79, -5.27, 6.82], [-16.82, -11.42, 6.82], [-5.35, -1.16, 8.37], [-13.62, -7.31, 8.37], [-3.17, -0.41, 8.44], [-15.8, -6.56, 8.44], [-3.13, -2.9, 8.51], [-15.84, -9.04, 8.51], [-5.19, -3.28, 8.47], [-13.78, -9.43, 8.47], [-5.15, -5.4, 8.71], [-13.82, -11.55, 8.71], [-16.95, -11.53, 10.16], [-14.67, -5.38, 10.16], [-16.88, -9.45, 10.32], [-2.09, -3.3, 10.32], [-6.32, -6.59, 10.36], [-6.32, -0.45, 10.36], [-6.35, -9.11, 10.28], [-6.3, -2.96, 10.28], [-4.14, -7.35, 10.47], [-2.18, -1.2, 10.47], [-15.81, -12.27, 12.11], [-3.16, -6.13, 12.11], [-5.27, -3.31, 12.11], [-13.7, -9.46, 12.11], [-3.16, -3.69, 12.11], [-15.81, -9.84, 12.11], [-5.09, -1.22, 12.11], [-13.88, -7.36, 12.11], [-5.45, -5.39, 12.11], [-13.52, -11.54, 12.11], [-2.2, -1.22, 13.79], [-4.13, -7.36, 13.79], [-12.65, -0.43, 13.94], [-12.65, -6.58, 13.94], [-12.65, -2.97, 13.94], [-12.65, -9.12, 13.94], [-2.11, -3.31, 13.94], [-16.86, -9.46, 13.94], [-14.66, -5.39, 14.1], [-16.95, -11.54, 14.1], [-13.79, -11.54, 15.61], [-5.18, -5.39, 15.61], [-13.7, -9.46, 15.76], [-5.27, -3.31, 15.76], [-15.81, -6.58, 15.76], [-3.16, -0.43, 15.76], [-15.81, -9.12, 15.76], [-3.16, -2.97, 15.76], [-13.61, -7.36, 15.92], [-5.36, -1.22, 15.92], [-12.65, -12.27, 17.59], [-12.65, -6.13, 17.59], [-2.11, -3.31, 17.59], [-16.86, -9.46, 17.59], [-12.65, -3.69, 17.59], [-12.65, -9.84, 17.59], [-1.93, -1.22, 17.59], [-4.39, -7.36, 17.59], [-14.94, -5.39, 17.59], [-16.68, -11.54, 17.59], [-5.36, -1.22, 19.26], [-13.61, -7.36, 19.26], [-3.16, -0.43, 19.42], [-15.81, -6.58, 19.42], [-3.16, -2.97, 19.42], [-15.81, -9.12, 19.42], [-5.27, -3.31, 19.42], [-13.7, -9.46, 19.42], [-5.18, -5.39, 19.57], [-13.79, -11.54, 19.57], [-16.95, -11.54, 21.08], [-14.66, -5.39, 21.08], [-16.86, -9.46, 21.24], [-2.11, -3.31, 21.24], [-6.32, -6.58, 21.24], [-6.32, -0.43, 21.24], [-6.32, -9.12, 21.24], [-6.32, -2.97, 21.24], [-4.13, -7.36, 21.39], [-2.2, -1.22, 21.39], [-15.81, -12.26, 22.97], [-15.79, -6.12, 22.99], [-5.24, -3.3, 23.03], [-13.7, -9.45, 23.06], [-3.1, -3.68, 23.13], [-15.8, -9.88, 23.04], [-5.07, -1.2, 23.05], [-13.85, -7.36, 23.07], [-5.41, -5.36, 22.95], [-13.5, -11.54, 23.02], [-2.23, -1.24, 24.8], [-4.17, -7.38, 24.54], [-12.68, -0.46, 24.81], [-12.56, -6.62, 24.91], [-12.61, -2.96, 24.94], [-12.61, -9.17, 24.86], [-2.02, -3.4, 24.97], [-16.97, -9.5, 24.8], [-14.57, -5.48, 25.04], [-17.04, -11.6, 24.92], [-13.92, -11.62, 26.42], [-4.86, -5.3, 26.15], [-13.82, -9.59, 26.62], [-5.09, -3.36, 26.45], [-15.74, -6.82, 26.38], [-3.2, -0.5, 26.58], [-15.82, -9.06, 26.42], [-2.96, -3.05, 26.86], [-13.56, -7.54, 26.92], [-5.25, -1.35, 26.73], [-8.76, -1.64, 50.93], [-3.87, -4.37, 50.37], [-2.1, -2.29, 50.78], [-13.69, -10.68, 50.33], [-9.68, -10.45, 50.36], [-11.66, -0.28, 49.58], [-5.3, -1.07, 49.3], [-13.15, -4.13, 49.38], [-2.11, -0.62, 47.6], [-13.13, -9.93, 47.63], [-8.39, -1.45, 47.34], [-4.1, -3.51, 46.85], [-12.61, -3.45, 46.69], [-11.5, -11.68, 46.16], [-14.65, -6.33, 45.91], [-6.74, -3.23, 45.91], [-14.59, -12.0, 44.18], [-3.53, -2.8, 44.18], [-1.93, -0.49, 43.93], [-10.29, -2.55, 43.41], [-6.18, -2.51, 43.23], [-14.55, -4.57, 42.71], [-11.37, -11.51, 42.46], [-12.95, -2.27, 42.46], [-8.15, -11.03, 40.73], [-9.74, -1.83, 40.73], [-14.46, -11.83, 40.48], [-3.85, -1.59, 39.96], [-12.39, -1.55, 39.78], [-11.27, -9.76, 39.26], [-14.41, -4.4, 39.01], [-6.5, -1.31, 39.01], [-11.19, -3.92, 37.28], [-3.3, -0.87, 37.28], [-8.02, -10.86, 37.03], [-13.22, -6.78, 36.52], [-5.95, -0.58, 36.33], [-1.66, -2.64, 35.81], [-11.13, -9.59, 35.57], [-12.71, -0.34, 35.56], [-4.75, -2.96, 33.83], [-12.66, -6.06, 33.83], [-11.06, -3.75, 33.58], [-9.99, -11.84, 33.05], [-15.32, -5.78, 32.9], [-7.81, -1.66, 32.37], [-1.48, -2.54, 32.34], [-12.61, -11.62, 32.05], [-10.78, -1.98, 30.61], [-9.4, -10.88, 30.44], [-4.82, -2.8, 30.26], [-12.75, -4.39, 29.26], [-12.04, -10.77, 29.37], [-1.88, -0.92, 29.48], [-7.27, -1.35, 28.58], [-2.78, -4.02, 28.79], [-11.92, -7.79, 50.93], [-7.03, -10.52, 50.37], [-5.26, -8.44, 50.78], [-10.53, -4.53, 50.33], [-6.52, -4.3, 50.36], [-14.82, -6.42, 49.58], [-8.46, -7.22, 49.3], [-16.32, -10.28, 49.38], [-5.27, -6.76, 47.6], [-9.97, -3.78, 47.63], [-11.55, -7.6, 47.34], [-7.26, -9.66, 46.85], [-15.77, -9.6, 46.69], [-8.34, -5.53, 46.16], [-11.49, -0.18, 45.91], [-9.9, -9.38, 45.91], [-11.43, -5.85, 44.18], [-6.69, -8.95, 44.18], [-5.09, -6.64, 43.93], [-13.46, -8.7, 43.41], [-9.34, -8.66, 43.23], [-17.71, -10.72, 42.71], [-8.21, -5.36, 42.46], [-16.11, -8.42, 42.46], [-4.99, -4.88, 40.73], [-12.9, -7.98, 40.73], [-11.3, -5.68, 40.48], [-7.02, -7.74, 39.96], [-15.55, -7.69, 39.78], [-8.1, -3.61, 39.26], [-17.58, -10.55, 39.01], [-9.67, -7.45, 39.01], [-14.36, -10.07, 37.28], [-6.46, -7.02, 37.28], [-4.86, -4.72, 37.03], [-10.06, -0.63, 36.52], [-9.11, -6.73, 36.33], [-4.82, -8.79, 35.81], [-7.97, -3.44, 35.57], [-15.87, -6.49, 35.56], [-7.91, -9.11, 33.83], [-15.82, -12.2, 33.83], [-14.23, -9.9, 33.58], [-6.82, -5.89, 32.98], [-18.49, -11.93, 32.9], [-11.07, -7.81, 32.32], [-4.68, -8.78, 31.99], [-9.46, -5.54, 32.05], [-14.06, -8.11, 30.49], [-6.27, -5.2, 30.3], [-7.5, -9.02, 29.74], [-16.32, -11.28, 29.25], [-8.9, -4.82, 29.33], [-4.14, -6.67, 29.25], [-11.37, -7.52, 28.61], [-18.79, -11.94, 28.21]], "relaxed_positions_A": [[-6.36, -12.17, 6.93], [-6.29, -6.02, 6.93], [-8.15, -3.26, 6.83], [-10.82, -9.41, 6.83], [-6.11, -3.76, 6.68], [-6.54, -9.91, 6.68], [-8.09, -1.24, 6.67], [-10.88, -7.39, 6.67], [-8.47, -5.27, 6.82], [-10.5, -11.42, 6.82], [-11.67, -1.16, 8.37], [-7.3, -7.31, 8.37], [-9.49, -0.41, 8.44], [-9.48, -6.56, 8.44], [-9.45, -2.9, 8.51], [-9.52, -9.04, 8.51], [-11.51, -3.28, 8.47], [-7.46, -9.43, 8.47], [-11.47, -5.4, 8.71], [-7.5, -11.55, 8.71], [-10.63, -11.53, 10.16], [-8.34, -5.38, 10.16], [-10.56, -9.45, 10.32], [-8.41, -3.3, 10.32], [-12.65, -6.59, 10.36], [-12.65, -0.45, 10.36], [-12.67, -9.11, 10.28], [-12.62, -2.96, 10.28], [-10.46, -7.35, 10.47], [-8.51, -1.2, 10.47], [-9.49, -12.27, 12.11], [-9.49, -6.13, 12.11], [-11.59, -3.31, 12.11], [-7.38, -9.46, 12.11], [-9.49, -3.69, 12.11], [-9.49, -9.84, 12.11], [-11.42, -1.22, 12.11], [-7.55, -7.36, 12.11], [-11.78, -5.39, 12.11], [-7.19, -11.54, 12.11], [-8.52, -1.22, 13.79], [-10.45, -7.36, 13.79], [-6.32, -0.43, 13.94], [-6.32, -6.58, 13.94], [-6.32, -2.97, 13.94], [-6.32, -9.12, 13.94], [-8.43, -3.31, 13.94], [-10.54, -9.46, 13.94], [-8.34, -5.39, 14.1], [-10.63, -11.54, 14.1], [-7.47, -11.54, 15.61], [-11.5, -5.39, 15.61], [-7.38, -9.46, 15.76], [-11.59, -3.31, 15.76], [-9.49, -6.58, 15.76], [-9.49, -0.43, 15.76], [-9.49, -9.12, 15.76], [-9.49, -2.97, 15.76], [-7.29, -7.36, 15.92], [-11.68, -1.22, 15.92], [-6.32, -12.27, 17.59], [-6.32, -6.13, 17.59], [-8.43, -3.31, 17.59], [-10.54, -9.46, 17.59], [-6.32, -3.69, 17.59], [-6.32, -9.84, 17.59], [-8.25, -1.22, 17.59], [-10.72, -7.36, 17.59], [-8.61, -5.39, 17.59], [-10.36, -11.54, 17.59], [-11.68, -1.22, 19.26], [-7.29, -7.36, 19.26], [-9.49, -0.43, 19.42], [-9.49, -6.58, 19.42], [-9.49, -2.97, 19.42], [-9.49, -9.12, 19.42], [-11.59, -3.31, 19.42], [-7.38, -9.46, 19.42], [-11.5, -5.39, 19.57], [-7.47, -11.54, 19.57], [-10.63, -11.54, 21.08], [-8.34, -5.39, 21.08], [-10.54, -9.46, 21.24], [-8.43, -3.31, 21.24], [-12.65, -6.58, 21.24], [-12.65, -0.43, 21.24], [-12.65, -9.12, 21.24], [-12.65, -2.97, 21.24], [-10.45, -7.36, 21.39], [-8.52, -1.22, 21.39], [-9.5, -12.27, 23.05], [-9.48, -6.09, 23.01], [-11.61, -3.32, 23.1], [-7.4, -9.45, 23.09], [-9.5, -3.65, 23.05], [-9.51, -9.87, 23.09], [-11.45, -1.23, 23.08], [-7.55, -7.36, 23.05], [-11.79, -5.38, 23.07], [-7.22, -11.55, 23.09], [-8.5, -1.17, 24.65], [-10.39, -7.37, 24.64], [-6.33, -0.43, 24.9], [-6.27, -6.56, 24.86], [-6.37, -2.95, 24.83], [-6.4, -9.16, 24.94], [-8.48, -3.26, 24.91], [-10.51, -9.46, 24.97], [-8.29, -5.34, 24.94], [-10.57, -11.56, 25.13], [-7.46, -11.39, 26.67], [-11.25, -5.35, 26.37], [-7.56, -9.28, 26.88], [-11.52, -3.35, 26.85], [-9.33, -6.53, 26.46], [-9.57, -0.41, 26.48], [-9.63, -8.88, 26.76], [-9.49, -2.72, 26.66], [-7.25, -7.25, 26.74], [-11.76, -1.17, 26.93], [-12.68, -12.17, 6.93], [-12.61, -6.02, 6.93], [-1.83, -3.26, 6.83], [-17.14, -9.41, 6.83], [-12.43, -3.76, 6.68], [-12.86, -9.91, 6.68], [-1.76, -1.24, 6.67], [-4.56, -7.39, 6.67], [-14.79, -5.27, 6.82], [-16.82, -11.42, 6.82], [-5.35, -1.16, 8.37], [-13.62, -7.31, 8.37], [-3.17, -0.41, 8.44], [-15.8, -6.56, 8.44], [-3.13, -2.9, 8.51], [-15.84, -9.04, 8.51], [-5.19, -3.28, 8.47], [-13.78, -9.43, 8.47], [-5.15, -5.4, 8.71], [-13.82, -11.55, 8.71], [-16.95, -11.53, 10.16], [-14.67, -5.38, 10.16], [-16.88, -9.45, 10.32], [-2.09, -3.3, 10.32], [-6.32, -6.59, 10.36], [-6.32, -0.45, 10.36], [-6.35, -9.11, 10.28], [-6.3, -2.96, 10.28], [-4.14, -7.35, 10.47], [-2.18, -1.2, 10.47], [-15.81, -12.27, 12.11], [-3.16, -6.13, 12.11], [-5.27, -3.31, 12.11], [-13.7, -9.46, 12.11], [-3.16, -3.69, 12.11], [-15.81, -9.84, 12.11], [-5.09, -1.22, 12.11], [-13.88, -7.36, 12.11], [-5.45, -5.39, 12.11], [-13.52, -11.54, 12.11], [-2.2, -1.22, 13.79], [-4.13, -7.36, 13.79], [-12.65, -0.43, 13.94], [-12.65, -6.58, 13.94], [-12.65, -2.97, 13.94], [-12.65, -9.12, 13.94], [-2.11, -3.31, 13.94], [-16.86, -9.46, 13.94], [-14.66, -5.39, 14.1], [-16.95, -11.54, 14.1], [-13.79, -11.54, 15.61], [-5.18, -5.39, 15.61], [-13.7, -9.46, 15.76], [-5.27, -3.31, 15.76], [-15.81, -6.58, 15.76], [-3.16, -0.43, 15.76], [-15.81, -9.12, 15.76], [-3.16, -2.97, 15.76], [-13.61, -7.36, 15.92], [-5.36, -1.22, 15.92], [-12.65, -12.27, 17.59], [-12.65, -6.13, 17.59], [-2.11, -3.31, 17.59], [-16.86, -9.46, 17.59], [-12.65, -3.69, 17.59], [-12.65, -9.84, 17.59], [-1.93, -1.22, 17.59], [-4.39, -7.36, 17.59], [-14.94, -5.39, 17.59], [-16.68, -11.54, 17.59], [-5.36, -1.22, 19.26], [-13.61, -7.36, 19.26], [-3.16, -0.43, 19.42], [-15.81, -6.58, 19.42], [-3.16, -2.97, 19.42], [-15.81, -9.12, 19.42], [-5.27, -3.31, 19.42], [-13.7, -9.46, 19.42], [-5.18, -5.39, 19.57], [-13.79, -11.54, 19.57], [-16.95, -11.54, 21.08], [-14.66, -5.39, 21.08], [-16.86, -9.46, 21.24], [-2.11, -3.31, 21.24], [-6.32, -6.58, 21.24], [-6.32, -0.43, 21.24], [-6.32, -9.12, 21.24], [-6.32, -2.97, 21.24], [-4.13, -7.36, 21.39], [-2.2, -1.22, 21.39], [-15.8, -12.26, 23.0], [-15.79, -6.1, 23.03], [-5.24, -3.3, 23.05], [-13.7, -9.45, 23.08], [-3.09, -3.67, 23.14], [-15.82, -9.86, 23.05], [-5.07, -1.21, 23.07], [-13.86, -7.37, 23.09], [-5.41, -5.35, 22.98], [-13.5, -11.53, 23.05], [-2.24, -1.25, 24.84], [-4.15, -7.4, 24.59], [-12.68, -0.47, 24.86], [-12.56, -6.63, 24.96], [-12.6, -2.95, 24.97], [-12.61, -9.19, 24.89], [-2.02, -3.39, 25.01], [-16.97, -9.5, 24.84], [-14.58, -5.47, 25.08], [-17.03, -11.6, 24.98], [-13.89, -11.62, 26.51], [-4.86, -5.3, 26.2], [-13.79, -9.59, 26.67], [-5.11, -3.36, 26.52], [-15.73, -6.83, 26.46], [-3.2, -0.5, 26.66], [-15.79, -9.09, 26.45], [-2.98, -3.04, 26.9], [-13.53, -7.56, 26.99], [-5.28, -1.36, 26.81], [-8.75, -1.63, 51.03], [-3.86, -4.36, 50.47], [-2.09, -2.28, 50.87], [-13.68, -10.67, 50.42], [-9.68, -10.44, 50.45], [-11.65, -0.26, 49.67], [-5.3, -1.06, 49.39], [-13.15, -4.12, 49.47], [-2.1, -0.61, 47.69], [-13.13, -9.92, 47.72], [-8.38, -1.44, 47.44], [-4.09, -3.5, 46.94], [-12.6, -3.44, 46.78], [-11.49, -11.67, 46.25], [-14.64, -6.32, 46.0], [-6.73, -3.22, 46.0], [-14.58, -11.99, 44.27], [-3.52, -2.79, 44.27], [-1.93, -0.48, 44.02], [-10.29, -2.54, 43.51], [-6.17, -2.5, 43.32], [-14.54, -4.56, 42.8], [-11.36, -11.5, 42.56], [-12.94, -2.26, 42.55], [-8.14, -11.02, 40.82], [-9.73, -1.82, 40.82], [-14.45, -11.82, 40.57], [-3.85, -1.58, 40.06], [-12.38, -1.54, 39.87], [-11.26, -9.74, 39.35], [-14.41, -4.39, 39.11], [-6.5, -1.3, 39.1], [-11.19, -3.91, 37.37], [-3.29, -0.86, 37.38], [-8.01, -10.85, 37.12], [-13.21, -6.76, 36.61], [-5.94, -0.57, 36.42], [-1.66, -2.63, 35.9], [-11.13, -9.58, 35.66], [-12.7, -0.33, 35.66], [-4.75, -2.95, 33.93], [-12.66, -6.04, 33.93], [-11.06, -3.74, 33.68], [-9.98, -11.84, 33.14], [-15.32, -5.77, 32.99], [-7.82, -1.65, 32.46], [-1.47, -2.56, 32.42], [-12.6, -11.61, 32.14], [-10.78, -1.96, 30.67], [-9.37, -10.83, 30.54], [-4.81, -2.78, 30.34], [-12.79, -4.38, 29.32], [-12.02, -10.75, 29.48], [-1.88, -0.89, 29.59], [-7.25, -1.3, 28.65], [-2.82, -4.03, 28.83], [-11.92, -7.78, 51.03], [-7.02, -10.51, 50.47], [-5.26, -8.43, 50.87], [-10.52, -4.52, 50.42], [-6.52, -4.29, 50.45], [-14.81, -6.41, 49.67], [-8.46, -7.21, 49.39], [-16.31, -10.27, 49.47], [-5.27, -6.75, 47.69], [-9.96, -3.77, 47.72], [-11.54, -7.59, 47.44], [-7.25, -9.65, 46.94], [-15.76, -9.59, 46.78], [-8.33, -5.52, 46.25], [-11.48, -0.17, 46.0], [-9.89, -9.37, 46.0], [-11.42, -5.84, 44.27], [-6.69, -8.94, 44.27], [-5.09, -6.63, 44.02], [-13.45, -8.69, 43.51], [-9.34, -8.65, 43.32], [-17.7, -10.71, 42.8], [-8.2, -5.35, 42.56], [-16.1, -8.41, 42.55], [-4.98, -4.87, 40.82], [-12.89, -7.97, 40.82], [-11.29, -5.67, 40.57], [-7.01, -7.73, 40.06], [-15.54, -7.68, 39.87], [-8.1, -3.6, 39.35], [-17.57, -10.54, 39.11], [-9.66, -7.44, 39.1], [-14.35, -10.06, 37.37], [-6.45, -7.01, 37.38], [-4.85, -4.7, 37.12], [-10.05, -0.62, 36.61], [-9.1, -6.72, 36.42], [-4.82, -8.78, 35.9], [-7.97, -3.43, 35.66], [-15.86, -6.48, 35.66], [-7.91, -9.1, 33.93], [-15.82, -12.19, 33.93], [-14.22, -9.89, 33.68], [-6.82, -5.87, 33.09], [-18.48, -11.92, 32.99], [-11.07, -7.79, 32.4], [-4.7, -8.77, 32.06], [-9.46, -5.52, 32.13], [-14.09, -8.1, 30.55], [-6.28, -5.17, 30.41], [-7.57, -8.91, 29.84], [-16.37, -11.22, 29.33], [-8.9, -4.78, 29.43], [-4.2, -6.65, 29.31], [-11.39, -7.5, 28.66], [-18.79, -11.97, 28.28]], "largest_force_eV_per_A": 0.054}, "notes_on_the_results": {"warnings": ["The joined cell has rearranged, moving an atom of In in KInTe₂ by 1.4 Å, and another search could end elsewhere.", "The crystals have begun to react or mix, and the values include that. These atoms have lost at least half of their shortest bonds to their own crystal, and are bonded to the other: 1 Te of KInTe₂ (from In to In)."]}, "run_times": ["structure search with the learned potential PET-MAD and D3 (352 atoms): 1,162 s on 16 vCPUs (Intel Xeon).", "r²SCAN+rVV10 potentials and edges of a bulk crystal in our DFT code (30 atoms): 11 s on 16 vCPUs (AMD EPYC).", "HSE06 band edges of a bulk crystal in our DFT code (30 atoms): 59 s on 60 vCPUs (AMD EPYC).", "r²SCAN+rVV10 potentials and edges of a bulk crystal in our DFT code (8 atoms): 5 s on 16 vCPUs (AMD EPYC).", "HSE06 band edges of a bulk crystal in our DFT code (8 atoms): 10 s on 16 vCPUs (AMD EPYC).", "r²SCAN+rVV10 relaxation of a slab in our DFT code, 3 runs (352 atoms): 12,405 to 21,886 s each on 60 vCPUs (Intel Xeon).", "r²SCAN+rVV10 single point of a slab in our DFT code, 3 runs (352 atoms): 2,625 to 5,265 s each on 60 vCPUs (AMD EPYC, Intel Xeon).", "r²SCAN+rVV10 relaxation of a slab in our DFT code, 3 runs (240 atoms): 2,981 to 6,417 s each on 16 vCPUs (AMD EPYC, Intel Xeon).", "r²SCAN+rVV10 single point of a slab in our DFT code, 3 runs (240 atoms): 767 to 1,499 s each on 16 vCPUs (AMD EPYC, Intel Xeon).", "r²SCAN+rVV10 relaxation of a slab in our DFT code (112 atoms): 130 s on 16 vCPUs (AMD EPYC).", "r²SCAN+rVV10 single point of a slab in our DFT code (112 atoms): 188 s on 16 vCPUs (Intel Xeon)."]}